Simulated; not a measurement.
{"material": "R-3m Sb(0001) on R-3m BaTiF₆(11-20)", "family": "metals on semiconductors and insulators", "design": {"substrate": "BaTiF6", "film": "Sb", "fit": 1}, "method": "One abrupt interface between two stoichiometric slabs in vacuum, at 0 K, with the film strained to the substrate. Indices are on the axes of each space group's standard setting. Each crystal was relaxed beforehand in r²SCAN+rVV10 in VASP. The learned potential PET-MAD ranked its faces and endings, and with D3 chose the arrangement, and but for magnetic metals and some other magnets set the film's thinning and inner displacements and each slab's far face, which DFT holds as they are. r²SCAN+rVV10 in our DFT code (PAW, 480 eV, dipole correction) relaxed up to 6 Å on each side of the interface, and the same atoms of each slab alone, for up to three pairs of endings. The values are those of the pair with the highest work of separation less the cost of its two cuts, which is the potential's less what the bare slabs gain in DFT. Band edges are those of the unstrained bulk crystals in HSE06, plus any spin–orbit shift from r²SCAN in VASP, lined up by the atoms' potentials in each slab's middle, and followed to the interface along any field there.", "check_against_measurements": {"summary": "The barriers were compared with published measurements on 249 pairs, whatever face was measured and with a pair's two barriers related by its measured gap, and were 0.45 eV off for electrons and 0.53 for holes (root mean square), with the largest misses on wide gaps. Their differences between two substrates under one metal beat predicting none, though for electrons only narrowly without the gaps of over 5 eV, but those between two metals on one substrate didn't: they were 0.44 eV off against 0.38, though 70% of those measured at 0.2 eV or more had the right sign. The works were compared with those of 62 pairs, mostly from liquid drops on ceramics or glass and then raised by 28% (the median by which the solid metals' calculated surface energies exceed their liquids' measured surface tensions), and were 0.76 J/m² too high on average, most of all on nitrides, SiC and diamond, and their differences were worse than predicting none (1.04 against 0.54 J/m²). The dipole is unchecked. Where two metals' barriers were calculated to differ by 0.65 eV or more, the measured difference was typically a third of that, so a ranking of metals is the calculation's, and may not hold in real contacts. The 25 electron barriers that were calculated at 0.6 eV or less, with 1.5 eV or more for holes, were 0.5 eV too low on average. About a fifth of the library was added after this comparison: most of its magnets, ordered alloys and semimetals, every crystal of over 24 atoms, and those with Pr, Nd or a noble gas. Eleven electron barriers with those metals, seven of them Cr's, were then 0.77 eV off, or 0.43 without Cr on BN, which was 2.2 eV too low. Three more were stopped unfinished.", "properties": {"electron barrier": {"bar": "missed, with an error in a change of substrate of 0.63 eV, against a bar of 0.40 and 1.31 for predicting no change", "least_change_taken_as_resolved": "0.65 eV"}, "hole barrier": {"bar": "missed, with an error in a change of substrate of 0.80 eV, against a bar of 0.40 and 1.71 for predicting no change", "least_change_taken_as_resolved": "0.8 eV"}}, "failed": {"a barrier's change between two metals on one substrate": "an error of 0.44 eV, against a bar of 0.40 and 0.38 for predicting no change", "work of separation": "an error in a change of 1.04 J/m², against a bar of 0.45 and 0.54 for predicting no change"}}, "known_limit": "Against measurements of liquid metals on crystals with a gap, this method's works of separation did worse than predicting no change. They are those of ideal, clean faces, and can be many times the measured ones, above all on diamond, SiC and nitrides.", "warnings": ["Nothing tests how far the two crystals would react in time, or whether this interface could be grown. Other faces, endings or oxygen contents can give very different values."], "caution": "Some of these results are doubtful; see the notes after them.", "substrate": {"formula": "BaTiF6", "space_group": "R-3m", "lattice_lengths_A": [7.346, 7.346, 7.177], "face": "(11-20)", "cells_in_the_ending": 1, "outer_planes_before_relaxing": "F₂, BaTiF₂ at 1.3 Å, F₂ at 2.6 Å", "on_the_relaxed_bare_face": "each element's outermost atom lies at a depth of 0.0 Å for F, 1.2 Å for Ti and 1.4 Å for Ba", "hse06_gap_eV": 6.64, "r2scan_rvv10_gap_without_spin_orbit_coupling_eV": 4.98, "spin_orbit_coupling_included": true, "bare_ionisation_energy_eV": 10.7, "bare_electron_affinity_eV": 4.06}, "film": {"formula": "Sb", "space_group": "R-3m", "lattice_lengths_A": [4.33, 4.33, 11.337], "face": "(0001)", "cells_in_the_ending": 1, "outer_planes_before_relaxing": "Sb, Sb at 1.5 Å", "note": "The lattice lengths are the unstrained crystal's, and the bare levels the strained film's.", "bare_work_function_eV": 4.06}, "fit": "6 cells of Sb(0001) on 3 of BaTiF₆(11-20), with [10-10] along [0001], in 91.3 Å² and 168 atoms; the film is strained by −2.1% and −4.3% in the plane and +4.3% along its normal", "values": {"electron_barrier_eV": 0.65, "hole_barrier_eV": 5.99, "work_of_separation_J_per_m2": 0.2, "shortest_distance_across_A": 3.06, "interface_dipole_eV": -0.65}, "standard_errors": {"electron_barrier_eV": 0.2, "hole_barrier_eV": 0.2, "interface_dipole_eV": 0.2}, "definitions": {"electron_barrier_eV": "The substrate's conduction edge less the Fermi level.", "hole_barrier_eV": "The Fermi level less the substrate's valence edge.", "work_of_separation_J_per_m2": "The energy to part the interface into two relaxed slabs, with the film still strained.", "shortest_distance_across_A": "The shortest distance between an atom of the substrate and one of the film.", "interface_dipole_eV": "How far joining raises the film's levels against the substrate's, from where a common vacuum level puts them.", "standard_errors": "Rough allowances for tied endings, a field in a slab, charge in r²SCAN's bands or a semimetal's gap on the k-mesh. They aren't statistical, and leave out the method's own error."}, "search": ["the learned potential PET-MAD, with D3's dispersion, relaxed 32 placings, and has a work of separation of 0.35 J/m² for this one", "BaTiF₆ ends, before relaxing and in one cell of its face, in F₂, BaTiF₂ at 1.3 Å, F₂ at 2.6 Å", "Sb ends, before relaxing and in one cell of its face, in Sb, Sb at 1.5 Å"], "other_endings": [], "bonding": "shortest distance across 3.06 Å (Sb–F, the film's atom first); contacts within 1.17 times their covalent radii and 0.7 Å of both atoms' shortest: none", "structure": {"cell_A": [[3.526, 6.251, 0.0], [-11.082, 6.251, 0.0], [0.0, 0.0, 48.0]], "symbols": "F F Ba Ti F F F F F F Ba Ti F F F F F F Ba Ti F F F F F F Ba Ti F F F F F F Ba Ti F F F F F F Ba Ti F F F F F F Ba Ti F F F F F F Ba Ti F F F F F F Ba Ti F F F F F F Ba Ti F F F F F F Ba Ti F F F F F F Ba Ti F F F F F F Ba Ti F F F F F F Ba Ti F F F F F F Ba Ti F F F F Sb Sb Sb Sb Sb Sb Sb Sb Sb Sb Sb Sb Sb Sb Sb Sb Sb Sb Sb Sb Sb Sb Sb Sb Sb Sb Sb Sb Sb Sb Sb Sb Sb Sb Sb Sb Sb Sb Sb Sb Sb Sb Sb Sb Sb Sb Sb Sb", "substrate_atoms": 120, "positions_from_the_learned_potential_A": [[-6.82, 3.91, 7.25], [-5.6, 8.59, 7.26], [-11.08, 6.25, 8.66], [-4.45, 9.38, 8.45], [-3.58, 7.69, 8.46], [-5.31, 11.06, 8.47], [-5.6, 8.74, 9.83], [-3.29, 10.01, 9.82], [-2.58, 6.87, 10.97], [-9.85, 5.63, 10.97], [-6.88, 9.38, 12.26], [-8.65, 6.25, 12.26], [-7.9, 4.53, 12.26], [-4.52, 7.97, 12.26], [-9.85, 5.63, 13.55], [-2.57, 6.87, 13.55], [-3.24, 9.99, 14.64], [-5.66, 8.76, 14.64], [-7.56, 12.5, 15.93], [-4.45, 9.38, 15.93], [-3.7, 7.66, 15.93], [-5.2, 11.1, 15.93], [-5.66, 8.76, 17.22], [-3.24, 9.99, 17.22], [-2.57, 6.87, 18.31], [-9.85, 5.63, 18.31], [-6.88, 9.37, 19.6], [-8.65, 6.25, 19.57], [-7.88, 4.55, 19.63], [-4.54, 7.96, 19.62], [-9.83, 5.61, 20.9], [-2.59, 6.89, 20.89], [-3.34, 9.98, 22.1], [-5.61, 8.66, 22.06], [-6.28, 6.19, 23.12], [-4.48, 9.29, 23.42], [-3.54, 7.66, 23.43], [-5.39, 10.95, 23.49], [-5.62, 8.41, 24.61], [-3.38, 10.04, 24.71], [-8.17, 10.16, 7.25], [0.61, 2.34, 7.26], [-1.34, 6.25, 8.66], [-9.32, 9.38, 8.45], [-8.45, 7.69, 8.46], [0.9, 4.81, 8.47], [0.62, 2.49, 9.83], [-8.16, 10.01, 9.82], [-7.45, 6.87, 10.97], [-0.11, 5.63, 10.97], [-0.67, 3.13, 12.26], [1.09, 6.25, 12.26], [1.84, 4.53, 12.26], [-9.39, 7.97, 12.26], [-0.12, 5.63, 13.55], [-7.44, 6.87, 13.55], [-8.11, 9.99, 14.64], [0.56, 2.51, 14.64], [-1.34, 6.25, 15.93], [-9.32, 9.38, 15.93], [-8.57, 7.66, 15.93], [1.02, 4.84, 15.93], [0.56, 2.51, 17.22], [-8.11, 9.99, 17.22], [-7.44, 6.87, 18.31], [-0.12, 5.63, 18.31], [-0.67, 3.13, 19.6], [1.09, 6.25, 19.57], [1.86, 4.55, 19.63], [-9.41, 7.96, 19.63], [-0.09, 5.6, 20.89], [-7.48, 6.9, 20.9], [-8.15, 9.98, 22.14], [0.6, 2.52, 22.13], [3.52, 6.25, 23.14], [1.76, 3.13, 23.48], [-8.54, 7.66, 23.53], [0.96, 4.85, 23.48], [0.56, 2.44, 24.72], [-8.16, 10.1, 24.73], [-1.96, 3.91, 7.25], [-0.74, 8.59, 7.26], [-6.21, 6.25, 8.66], [-3.1, 3.13, 8.45], [-2.24, 1.44, 8.46], [-3.97, 4.81, 8.47], [-4.25, 2.49, 9.83], [-1.95, 3.76, 9.82], [2.29, 6.87, 10.97], [-4.98, 5.63, 10.97], [-2.02, 9.38, 12.26], [-3.78, 6.25, 12.26], [-3.03, 4.53, 12.26], [0.35, 7.97, 12.26], [-4.98, 5.63, 13.55], [2.3, 6.87, 13.55], [-1.9, 3.74, 14.64], [-4.31, 2.51, 14.64], [-6.21, 6.25, 15.93], [-3.11, 3.13, 15.93], [-2.36, 1.41, 15.93], [-3.85, 4.84, 15.93], [-4.31, 2.51, 17.22], [-1.9, 3.74, 17.22], [2.3, 6.87, 18.31], [-4.98, 5.63, 18.31], [-2.01, 9.37, 19.59], [-3.78, 6.25, 19.57], [-3.02, 4.55, 19.62], [0.33, 7.95, 19.63], [-4.97, 5.61, 20.89], [2.27, 6.89, 20.9], [-1.98, 3.8, 22.06], [-4.26, 2.51, 22.11], [-1.31, 6.27, 23.11], [-3.1, 3.18, 23.42], [-2.2, 1.52, 23.48], [-4.03, 4.81, 23.45], [-4.19, 2.42, 24.72], [-1.93, 4.04, 24.59], [-0.94, 1.13, 40.75], [-2.21, 3.2, 39.18], [0.21, 3.17, 36.75], [-1.06, 5.24, 35.19], [-2.23, 3.16, 32.83], [0.2, 3.15, 31.27], [-0.99, 1.01, 28.9], [-2.25, 3.05, 27.31], [-4.64, 3.21, 40.75], [-5.9, 5.28, 39.18], [-3.48, 5.25, 36.75], [-4.76, 7.32, 35.19], [-5.92, 5.25, 32.83], [-3.5, 5.23, 31.27], [-4.69, 3.09, 28.83], [-5.95, 5.21, 27.32], [-1.03, 5.29, 40.75], [-2.29, 7.36, 39.18], [0.13, 7.34, 36.75], [-4.67, 3.15, 35.19], [-2.31, 7.33, 32.83], [0.11, 7.31, 31.28], [-1.09, 5.2, 28.84], [-2.37, 7.27, 27.27], [-8.33, 5.29, 40.75], [-9.6, 7.36, 39.18], [-7.18, 7.34, 36.75], [-8.45, 9.4, 35.19], [-9.62, 7.33, 32.83], [-7.19, 7.31, 31.28], [-8.36, 5.2, 28.92], [-9.64, 7.23, 27.34], [-4.72, 7.38, 40.75], [-5.99, 9.45, 39.18], [-3.57, 9.42, 36.75], [-8.36, 5.24, 35.19], [-6.01, 9.41, 32.83], [-3.58, 9.4, 31.28], [-4.77, 7.31, 28.87], [-6.04, 9.39, 27.31], [-8.42, 9.46, 40.75], [1.4, 5.28, 39.18], [-7.26, 11.5, 36.75], [-0.98, 1.07, 35.19], [1.38, 5.25, 32.83], [-7.27, 11.48, 31.28], [-8.47, 9.38, 28.85], [1.34, 5.19, 27.29]], "relaxed_positions_A": [[-6.82, 3.91, 7.25], [-5.6, 8.59, 7.26], [-11.08, 6.25, 8.66], [-4.45, 9.38, 8.45], [-3.58, 7.69, 8.46], [-5.31, 11.06, 8.47], [-5.6, 8.74, 9.83], [-3.29, 10.01, 9.82], [-2.58, 6.87, 10.97], [-9.85, 5.63, 10.97], [-6.88, 9.38, 12.26], [-8.65, 6.25, 12.26], [-7.9, 4.53, 12.26], [-4.52, 7.97, 12.26], [-9.85, 5.63, 13.55], [-2.57, 6.87, 13.55], [-3.24, 9.99, 14.64], [-5.66, 8.76, 14.64], [-7.56, 12.5, 15.93], [-4.45, 9.38, 15.93], [-3.7, 7.66, 15.93], [-5.2, 11.1, 15.93], [-5.66, 8.76, 17.22], [-3.24, 9.99, 17.22], [-2.57, 6.87, 18.31], [-9.85, 5.63, 18.31], [-6.89, 9.37, 19.65], [-8.65, 6.25, 19.58], [-7.89, 4.54, 19.61], [-4.52, 7.96, 19.59], [-9.84, 5.62, 20.9], [-2.57, 6.88, 20.89], [-3.33, 9.97, 22.03], [-5.62, 8.67, 21.99], [-6.28, 6.18, 23.17], [-4.48, 9.29, 23.38], [-3.58, 7.64, 23.36], [-5.35, 10.97, 23.42], [-5.66, 8.44, 24.52], [-3.35, 10.02, 24.62], [-8.17, 10.16, 7.25], [0.61, 2.34, 7.26], [-1.34, 6.25, 8.66], [-9.32, 9.38, 8.45], [-8.45, 7.69, 8.46], [0.9, 4.81, 8.47], [0.62, 2.49, 9.83], [-8.16, 10.01, 9.82], [-7.45, 6.87, 10.97], [-0.11, 5.63, 10.97], [-0.67, 3.13, 12.26], [1.09, 6.25, 12.26], [1.84, 4.53, 12.26], [-9.39, 7.97, 12.26], [-0.12, 5.63, 13.55], [-7.44, 6.87, 13.55], [-8.11, 9.99, 14.64], [0.56, 2.51, 14.64], [-1.34, 6.25, 15.93], [-9.32, 9.38, 15.93], [-8.57, 7.66, 15.93], [1.02, 4.84, 15.93], [0.56, 2.51, 17.22], [-8.11, 9.99, 17.22], [-7.44, 6.87, 18.31], [-0.12, 5.63, 18.31], [-0.67, 3.13, 19.65], [1.09, 6.25, 19.58], [1.85, 4.54, 19.61], [-9.41, 7.96, 19.6], [-0.1, 5.62, 20.9], [-7.47, 6.88, 20.9], [-8.14, 9.98, 22.07], [0.6, 2.51, 22.05], [3.53, 6.25, 23.18], [1.76, 3.13, 23.42], [-8.54, 7.65, 23.45], [0.97, 4.86, 23.39], [0.53, 2.45, 24.61], [-8.14, 10.1, 24.63], [-1.96, 3.91, 7.25], [-0.74, 8.59, 7.26], [-6.21, 6.25, 8.66], [-3.1, 3.13, 8.45], [-2.24, 1.44, 8.46], [-3.97, 4.81, 8.47], [-4.25, 2.49, 9.83], [-1.95, 3.76, 9.82], [2.29, 6.87, 10.97], [-4.98, 5.63, 10.97], [-2.02, 9.38, 12.26], [-3.78, 6.25, 12.26], [-3.03, 4.53, 12.26], [0.35, 7.97, 12.26], [-4.98, 5.63, 13.55], [2.3, 6.87, 13.55], [-1.9, 3.74, 14.64], [-4.31, 2.51, 14.64], [-6.21, 6.25, 15.93], [-3.11, 3.13, 15.93], [-2.36, 1.41, 15.93], [-3.85, 4.84, 15.93], [-4.31, 2.51, 17.22], [-1.9, 3.74, 17.22], [2.3, 6.87, 18.31], [-4.98, 5.63, 18.31], [-2.02, 9.37, 19.64], [-3.78, 6.25, 19.58], [-3.03, 4.54, 19.59], [0.34, 7.96, 19.61], [-4.98, 5.62, 20.89], [2.29, 6.88, 20.9], [-1.97, 3.81, 21.99], [-4.25, 2.51, 22.04], [-1.29, 6.3, 23.16], [-3.09, 3.18, 23.38], [-2.21, 1.51, 23.4], [-4.01, 4.82, 23.4], [-4.2, 2.42, 24.63], [-1.89, 4.03, 24.52], [-0.93, 1.14, 40.8], [-2.19, 3.21, 39.24], [0.23, 3.18, 36.81], [-1.04, 5.25, 35.25], [-2.21, 3.18, 32.89], [0.21, 3.15, 31.33], [-0.97, 1.01, 28.98], [-2.23, 3.06, 27.4], [-4.62, 3.22, 40.8], [-5.89, 5.29, 39.24], [-3.46, 5.27, 36.81], [-4.74, 7.33, 35.25], [-5.91, 5.26, 32.89], [-3.49, 5.24, 31.33], [-4.69, 3.11, 28.89], [-5.95, 5.22, 27.38], [-1.01, 5.31, 40.8], [-2.28, 7.38, 39.24], [0.15, 7.35, 36.81], [-4.65, 3.17, 35.25], [-2.3, 7.34, 32.89], [0.13, 7.32, 31.33], [-1.09, 5.21, 28.93], [-2.37, 7.25, 27.33], [-8.31, 5.31, 40.8], [-9.58, 7.38, 39.24], [-7.16, 7.35, 36.81], [-8.43, 9.42, 35.25], [-9.6, 7.34, 32.89], [-7.18, 7.32, 31.33], [-8.35, 5.21, 28.99], [-9.64, 7.22, 27.39], [-4.7, 7.39, 40.8], [-5.97, 9.46, 39.24], [-3.55, 9.43, 36.81], [-8.35, 5.25, 35.25], [-5.99, 9.43, 32.89], [-3.57, 9.4, 31.34], [-4.76, 7.3, 28.95], [-6.03, 9.39, 27.4], [-8.4, 9.47, 40.8], [1.42, 5.29, 39.24], [-7.24, 11.52, 36.81], [-0.96, 1.08, 35.25], [1.4, 5.26, 32.89], [-7.26, 11.48, 31.33], [-8.48, 9.38, 28.91], [1.34, 5.21, 27.36]], "largest_force_eV_per_A": 0.025}, "notes_on_the_results": {"warnings": ["Alone, the slab of BaTiF₆ carries a field, by which its bare levels were moved 0.13 eV.", "The Fermi level has reached r²SCAN's own conduction band, whose carriers hold it back, so the barriers are less sure. The edges are read just behind the relaxed atoms.", "Sb has few states at its Fermi level, which its faces, strain or doping can therefore move, and it's calculated without spin–orbit coupling."]}, "run_times": ["structure search with the learned potential PET-MAD and D3 (168 atoms): 290 s on 16 vCPUs (AMD EPYC).", "r²SCAN+rVV10 potentials and edges of a bulk crystal in our DFT code (8 atoms): 5 s on 16 vCPUs (AMD EPYC).", "HSE06 band edges of a bulk crystal in our DFT code (8 atoms): 7 s on 16 vCPUs (AMD EPYC).", "r²SCAN+rVV10 relaxation of a slab in our DFT code, 3 runs (48 to 168 atoms): 32 to 483 s each on 16 vCPUs (AMD EPYC).", "r²SCAN+rVV10 single point of a slab in our DFT code (168 atoms): 797 s on 60 vCPUs (Intel Xeon).", "r²SCAN+rVV10 single point of a slab in our DFT code, 2 runs (48 to 120 atoms): 98 to 230 s each on 16 vCPUs (AMD EPYC)."]}